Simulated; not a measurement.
{"material": "Fm-3m Pb(100) on R-3m BaSiF₆(10-10)", "family": "metals on semiconductors and insulators", "design": {"substrate": "BaSiF6", "film": "Pb", "fit": 1}, "method": "One abrupt interface between two stoichiometric slabs in vacuum, at 0 K, with the film strained to the substrate. Indices are on the axes of each space group's standard setting. Each crystal was relaxed beforehand in r²SCAN+rVV10 in VASP. The learned potential PET-MAD ranked its faces and endings, and with D3 chose the arrangement, and but for magnetic metals and some other magnets set the film's thinning and inner displacements and each slab's far face, which DFT holds as they are. r²SCAN+rVV10 in our DFT code (PAW, 480 eV, dipole correction) relaxed up to 6 Å on each side of the interface, and the same atoms of each slab alone, for up to three pairs of endings. The values are those of the pair with the highest work of separation less the cost of its two cuts, which is the potential's less what the bare slabs gain in DFT. Band edges are those of the unstrained bulk crystals in HSE06, plus any spin–orbit shift from r²SCAN in VASP, lined up by the atoms' potentials in each slab's middle, and followed to the interface along any field there.", "check_against_measurements": {"summary": "The barriers were compared with published measurements on 249 pairs, whatever face was measured and with a pair's two barriers related by its measured gap, and were 0.45 eV off for electrons and 0.53 for holes (root mean square), with the largest misses on wide gaps. Their differences between two substrates under one metal beat predicting none, though for electrons only narrowly without the gaps of over 5 eV, but those between two metals on one substrate didn't: they were 0.44 eV off against 0.38, though 70% of those measured at 0.2 eV or more had the right sign. The works were compared with those of 62 pairs, mostly from liquid drops on ceramics or glass and then raised by 28% (the median by which the solid metals' calculated surface energies exceed their liquids' measured surface tensions), and were 0.76 J/m² too high on average, most of all on nitrides, SiC and diamond, and their differences were worse than predicting none (1.04 against 0.54 J/m²). The dipole is unchecked. Where two metals' barriers were calculated to differ by 0.65 eV or more, the measured difference was typically a third of that, so a ranking of metals is the calculation's, and may not hold in real contacts. The 25 electron barriers that were calculated at 0.6 eV or less, with 1.5 eV or more for holes, were 0.5 eV too low on average. About a fifth of the library was added after this comparison: most of its magnets, ordered alloys and semimetals, every crystal of over 24 atoms, and those with Pr, Nd or a noble gas. Eleven electron barriers with those metals, seven of them Cr's, were then 0.77 eV off, or 0.43 without Cr on BN, which was 2.2 eV too low. Three more were stopped unfinished.", "properties": {"electron barrier": {"bar": "missed, with an error in a change of substrate of 0.63 eV, against a bar of 0.40 and 1.31 for predicting no change", "least_change_taken_as_resolved": "0.65 eV"}, "hole barrier": {"bar": "missed, with an error in a change of substrate of 0.80 eV, against a bar of 0.40 and 1.71 for predicting no change", "least_change_taken_as_resolved": "0.8 eV"}}, "failed": {"a barrier's change between two metals on one substrate": "an error of 0.44 eV, against a bar of 0.40 and 0.38 for predicting no change", "work of separation": "an error in a change of 1.04 J/m², against a bar of 0.45 and 0.54 for predicting no change"}}, "known_limit": "Against measurements of liquid metals on crystals with a gap, this method's works of separation did worse than predicting no change. They are those of ideal, clean faces, and can be many times the measured ones, above all on diamond, SiC and nitrides.", "warnings": ["Nothing tests how far the two crystals would react in time, or whether this interface could be grown. Other faces, endings or oxygen contents can give very different values."], "caution": "Some of these results are doubtful; see the notes after them.", "substrate": {"formula": "BaSiF6", "space_group": "R-3m", "lattice_lengths_A": [7.131, 7.131, 6.939], "face": "(10-10)", "cells_in_the_ending": 1, "outer_planes_before_relaxing": "F, F₂ at 0.7 Å, BaSi at 1.4 Å, F₃ at 2.1 Å", "on_the_relaxed_bare_face": "each element's outermost atom lies at a depth of 0.0 Å for F, 1.3 Å for Si and 1.5 Å for Ba", "hse06_gap_eV": 10.32, "r2scan_rvv10_gap_without_spin_orbit_coupling_eV": 8.84, "spin_orbit_coupling_included": true, "bare_ionisation_energy_eV": 10.54, "bare_electron_affinity_eV": 0.22}, "film": {"formula": "Pb", "space_group": "Fm-3m", "lattice_lengths_A": [4.963, 4.963, 4.963], "face": "(100)", "cells_in_the_ending": 1, "outer_planes_before_relaxing": "Pb, Pb at 2.5 Å", "note": "The lattice lengths are the unstrained crystal's, and the bare levels the strained film's.", "bare_work_function_eV": 3.81}, "fit": "4 cells of Pb(100) on 1 of BaSiF₆(10-10), with [01-1] along [0001], in 49.5 Å² and 92 atoms; the film is strained by +1.6% and −1.1% in the plane and −0.3% along its normal", "values": {"electron_barrier_eV": 3.57, "hole_barrier_eV": 6.75, "work_of_separation_J_per_m2": 0.2, "shortest_distance_across_A": 3.07, "interface_dipole_eV": 0.02}, "standard_errors": {}, "definitions": {"electron_barrier_eV": "The substrate's conduction edge less the Fermi level.", "hole_barrier_eV": "The Fermi level less the substrate's valence edge.", "work_of_separation_J_per_m2": "The energy to part the interface into two relaxed slabs, with the film still strained.", "shortest_distance_across_A": "The shortest distance between an atom of the substrate and one of the film.", "interface_dipole_eV": "How far joining raises the film's levels against the substrate's, from where a common vacuum level puts them."}, "search": ["the learned potential PET-MAD, with D3's dispersion, relaxed 32 placings, and has a work of separation of 0.33 J/m² for this one", "BaSiF₆ ends, before relaxing and in one cell of its face, in F, F₂ at 0.7 Å, BaSi at 1.4 Å, F₃ at 2.1 Å"], "other_endings": [], "bonding": "shortest distance across 3.07 Å (Pb–F, the film's atom first); contacts within 1.17 times their covalent radii and 0.7 Å of both atoms' shortest: Pb–Ba 4.0 per nm² at 4.00 Å", "structure": {"cell_A": [[6.939, 0.0, 0.0], [0.0, 7.131, 0.0], [0.0, 0.0, 44.8]], "symbols": "F F F Ba Si F F F F F F Ba Si F F F F F F Ba Si F F F F F F Ba Si F F F F F F Ba Si F F F F F F Ba Si F F F F F F Ba Si F F F F F F Ba Si F F F F F F Ba Si F F F Pb Pb Pb Pb Pb Pb Pb Pb Pb Pb Pb Pb Pb Pb Pb Pb Pb Pb Pb Pb", "substrate_atoms": 72, "positions_from_the_learned_potential_A": [[4.62, 7.13, 6.76], [6.69, 1.18, 7.42], [6.7, 5.97, 7.42], [2.18, 0.0, 8.24], [5.69, 0.0, 8.05], [4.69, 5.93, 8.78], [4.68, 1.2, 8.78], [0.15, 3.57, 8.88], [6.65, 0.01, 9.5], [2.2, 4.74, 9.42], [2.19, 2.39, 9.42], [4.72, 3.57, 10.2], [1.2, 3.57, 10.16], [0.26, 2.37, 10.92], [0.26, 4.76, 10.92], [2.46, 7.13, 10.92], [2.27, 3.57, 11.48], [4.46, 1.18, 11.6], [4.46, 5.95, 11.6], [6.92, 0.0, 12.26], [3.47, 7.13, 12.29], [2.47, 5.94, 12.98], [2.47, 1.19, 12.98], [4.78, 3.57, 12.98], [4.47, 7.13, 13.66], [6.78, 4.75, 13.66], [6.78, 2.38, 13.66], [2.31, 3.57, 14.35], [5.78, 3.57, 14.35], [4.78, 2.38, 15.04], [4.78, 4.75, 15.04], [0.16, 7.13, 15.04], [6.78, 3.57, 15.72], [2.16, 1.19, 15.72], [2.16, 5.94, 15.72], [4.63, 7.13, 16.41], [1.16, 7.13, 16.41], [0.16, 5.94, 17.09], [0.16, 1.19, 17.09], [2.47, 3.57, 17.1], [2.16, 7.13, 17.78], [4.47, 4.75, 17.78], [4.47, 2.38, 17.78], [6.94, 3.57, 18.47], [3.47, 3.57, 18.47], [2.47, 2.38, 19.15], [2.47, 4.75, 19.15], [4.78, 7.13, 19.15], [4.47, 3.57, 19.84], [6.78, 1.19, 19.84], [6.78, 5.94, 19.84], [2.32, 0.0, 20.46], [5.79, 0.0, 20.51], [4.8, 5.95, 21.23], [4.8, 1.18, 21.23], [0.06, 3.56, 21.37], [6.81, 7.13, 21.89], [2.06, 4.77, 21.93], [2.06, 2.36, 21.93], [4.54, 3.57, 22.53], [1.13, 3.56, 22.68], [0.14, 2.39, 23.43], [0.13, 4.74, 23.43], [2.6, 7.13, 23.35], [2.19, 3.56, 23.96], [4.57, 1.2, 24.06], [4.58, 5.93, 24.06], [0.13, 7.13, 24.51], [3.57, 7.13, 24.74], [2.57, 5.95, 25.44], [2.57, 1.17, 25.44], [4.61, 7.13, 26.09], [6.68, 1.78, 38.04], [1.47, 7.13, 35.7], [6.68, 1.79, 33.15], [1.48, 7.13, 30.59], [6.69, 1.87, 28.33], [3.21, 1.78, 38.04], [4.94, 7.13, 35.7], [3.21, 1.79, 33.15], [4.95, 7.13, 30.57], [3.18, 1.86, 28.18], [6.68, 5.35, 38.04], [1.47, 3.56, 35.7], [6.68, 5.35, 33.15], [1.48, 3.56, 30.67], [6.69, 5.25, 28.33], [3.21, 5.35, 38.04], [4.94, 3.56, 35.7], [3.21, 5.35, 33.15], [4.94, 3.56, 30.67], [3.18, 5.28, 28.18]], "relaxed_positions_A": [[4.62, 7.13, 6.76], [6.69, 1.18, 7.42], [6.7, 5.97, 7.42], [2.18, 0.0, 8.24], [5.69, 0.0, 8.05], [4.69, 5.93, 8.78], [4.68, 1.2, 8.78], [0.15, 3.57, 8.88], [6.65, 0.01, 9.5], [2.2, 4.74, 9.42], [2.19, 2.39, 9.42], [4.72, 3.57, 10.2], [1.2, 3.57, 10.16], [0.26, 2.37, 10.92], [0.26, 4.76, 10.92], [2.46, 7.13, 10.92], [2.27, 3.57, 11.48], [4.46, 1.18, 11.6], [4.46, 5.95, 11.6], [6.92, 0.0, 12.26], [3.47, 7.13, 12.29], [2.47, 5.94, 12.98], [2.47, 1.19, 12.98], [4.78, 3.57, 12.98], [4.47, 7.13, 13.66], [6.78, 4.75, 13.66], [6.78, 2.38, 13.66], [2.31, 3.57, 14.35], [5.78, 3.57, 14.35], [4.78, 2.38, 15.04], [4.78, 4.75, 15.04], [0.16, 7.13, 15.04], [6.78, 3.57, 15.72], [2.16, 1.19, 15.72], [2.16, 5.94, 15.72], [4.63, 7.13, 16.41], [1.16, 7.13, 16.41], [0.16, 5.94, 17.09], [0.16, 1.19, 17.09], [2.47, 3.57, 17.1], [2.16, 7.13, 17.78], [4.47, 4.75, 17.78], [4.47, 2.38, 17.78], [6.94, 3.57, 18.47], [3.47, 3.57, 18.47], [2.47, 2.38, 19.15], [2.47, 4.75, 19.15], [4.78, 7.13, 19.15], [4.47, 3.57, 19.84], [6.78, 1.19, 19.84], [6.78, 5.94, 19.84], [2.32, -0.0, 20.53], [5.78, 0.0, 20.52], [4.79, 5.95, 21.2], [4.79, 1.18, 21.21], [0.08, 3.56, 21.32], [6.79, 7.13, 21.89], [2.08, 4.76, 21.89], [2.08, 2.37, 21.89], [4.57, 3.57, 22.59], [1.14, 3.57, 22.65], [0.16, 2.39, 23.39], [0.16, 4.75, 23.39], [2.62, 7.13, 23.25], [2.2, 3.57, 23.92], [4.59, 1.2, 23.96], [4.59, 5.93, 23.96], [0.16, 7.13, 24.61], [3.59, 7.13, 24.66], [2.59, 5.96, 25.32], [2.59, 1.17, 25.32], [4.63, 7.13, 25.98], [6.03, 1.78, 38.12], [0.82, 7.12, 35.78], [6.03, 1.78, 33.23], [1.62, 7.13, 30.22], [6.88, 1.94, 28.1], [2.56, 1.78, 38.12], [4.29, 7.12, 35.78], [2.56, 1.78, 33.23], [5.16, 7.13, 30.26], [3.46, 1.96, 28.15], [6.03, 5.34, 38.12], [0.82, 3.56, 35.78], [6.03, 5.35, 33.23], [0.77, 3.56, 30.95], [6.88, 5.19, 28.1], [2.56, 5.34, 38.12], [4.29, 3.56, 35.78], [2.56, 5.35, 33.23], [4.23, 3.56, 31.02], [3.46, 5.17, 28.15]], "largest_force_eV_per_A": 0.023}, "notes_on_the_results": {"warnings": ["In the joined cell, through much of the slab of Pb, some distances between neighbours have changed by about 0.6 Å beyond any strain, so it may no longer have the structure that is named."]}, "run_times": ["structure search with the learned potential PET-MAD and D3 (92 atoms): 355 s on 16 vCPUs (AMD EPYC).", "r²SCAN+rVV10 potentials and edges of a bulk crystal in our DFT code (8 atoms): 7 s on 16 vCPUs (Intel Xeon).", "HSE06 band edges of a bulk crystal in our DFT code (8 atoms): 8 s on 16 vCPUs (AMD EPYC).", "r²SCAN+rVV10 relaxation of a slab in our DFT code, 3 runs (20 to 92 atoms): 39 to 278 s each on 16 vCPUs (Intel Xeon).", "r²SCAN+rVV10 single point of a slab in our DFT code, 3 runs (20 to 92 atoms): 19 to 225 s each on 16 vCPUs (Intel Xeon)."]}